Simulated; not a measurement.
{"formula": "Mn4Rh8Ga3Ge", "space_group": "R-3m", "property": "orbital make-up of the electronic states", "method": {"name": "r²SCAN, with Löwdin's projections of the states", "program": "our DFT code", "known_error": "In our tests on 61 crystals, our DFT code and VASP agreed within 0.05 eV on a centre and 1 point on a share nine times in ten, but another choice of orbitals often changes a share by 10 to 60% of itself, and typically moves a centre by 0.1 eV, or by 0.3 for an early metal's d and 0.7 for a metal's p."}, "notes": ["Our DFT code projects the states on free atoms' orbitals, made orthogonal by Löwdin's method, and our own script averages over energy, so counts and shares are approximate.", "A shell's centre is the mean energy of the middle 80% of its filled states, over all its element's atoms, and its marks are the means around their 10% and 90% points. Its count includes its share of the bonds, so a formally empty shell has one too.", "Energies are from the Fermi level, and states are counted down to −12 eV, or −17 for Ga 4s, Ga 4p, Ge 4s and Ge 4p. A shell may have gaps between its marks, so its centre is a mean and needn't be a level. Weight in a distant band can pull a mark far out, and the centre too.", "Densities of states are of both spins, and are converged to about 5%, except beside narrow peaks and in dips. Those at the Fermi level are averaged over about 0.1 eV, so beside a steep edge they take in its tail.", "The rest of the states lies in shells that aren't named, such as most elements' outer s, or in no orbital, as between the atoms. Most metals' empty p shells aren't projected on, so their neighbours' counts and shares take in part of that weight.", "The remaining notes are on the crystal's structure and ground state.", "r²SCAN can give a metal moments that are too large, or that the real one lacks, and can choose the wrong order."], "caution": "The crystal's structure or ground state is in some doubt; see the notes after the results.", "structure": {"cell": {"a": 4.258, "c": 41.723}, "sites": [["Mn", "6c", 0, 0, 0.1243], ["Mn", "6c", 0, 0, 0.375], ["Rh", "6c", 0, 0, 0.0627], ["Rh", "6c", 0, 0, 0.1868], ["Rh", "6c", 0, 0, 0.3125], ["Rh", "6c", 0, 0, 0.4383], ["Ga", "3a", 0, 0, 0], ["Ga", "6c", 0, 0, 0.2502], ["Ge", "3b", 0, 0, 0.5]], "relaxed_in": "r²SCAN", "starting_structure": "a guess, made by putting other elements into another crystal's structure, and relaxing or resizing it with learned potentials"}, "values": {"filled_shells": {"Mn 3d": {"electrons_per_atom": 5.5, "centre_eV": -2.58, "lower_mark_eV": -4.6, "upper_mark_eV": -0.7}, "Rh 4d": {"electrons_per_atom": 8.4, "centre_eV": -2.62, "lower_mark_eV": -4.8, "upper_mark_eV": -0.8}, "Ga 4s": {"electrons_per_atom": 1.2, "centre_eV": -7.22, "lower_mark_eV": -8.6, "upper_mark_eV": -2.2}, "Ga 4p": {"electrons_per_atom": 2.3, "centre_eV": -3.74, "lower_mark_eV": -5.8, "upper_mark_eV": -1.1}, "Ge 4s": {"electrons_per_atom": 1.4, "centre_eV": -9.8, "lower_mark_eV": -10.8, "upper_mark_eV": -4.1}, "Ge 4p": {"electrons_per_atom": 2.8, "centre_eV": -4.55, "lower_mark_eV": -6.2, "upper_mark_eV": -1.4}}, "states_at_the_fermi_level_per_eV_per_atom": 0.24, "mean_states_per_eV_per_atom_in_ranges_from_the_fermi_level": {"−1.5 to 0 eV": 0.98, "−0.3 to 0 eV": 0.57, "0 to 0.3 eV": 0.17, "0 to 1.5 eV": 0.32}, "shares_at_the_fermi_level_percent": {"Rh 4d": 49, "Mn 3d": 31, "Ga 4p": 9, "Ge 4p": 3, "Ga 4s": 1, "the rest": 7}, "states_at_the_fermi_level_per_eV_per_atom_of_its_element": {"Mn 3d": 0.3, "Rh 4d": 0.23, "Ga 4s": 0.017, "Ga 4p": 0.11, "Ge 4s": 0.016, "Ge 4p": 0.11}}, "ground_state": {"method": "r²SCAN", "program": "our DFT code", "energy_above_hull_meV_per_atom": 0, "magnetic_order": "ferromagnetic", "kind_of_order_is_decided_in_this_method": false}, "notes_on_the_results": {"notes": ["Within 1.5 eV of the Fermi level the density of states, per eV and atom and averaged over about 0.1 eV, is highest (2.11) at −1.45 eV. Within 1.5 eV of the Fermi level it is lowest (0.13) at +0.50 eV.", "The remaining notes are on the crystal's structure and ground state.", "The magnetic order is undecided, since the lowest states are too close to rank with confidence."]}, "run_times": {"this_property": ["Our DFT code, r²SCAN single point with density of states (16 atoms, 10×10×10 k-mesh, 18×18×18 k-mesh for the density of states, spin-polarised): 13 min on 16 vCPUs (Intel Xeon)."]}}